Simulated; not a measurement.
{"series": "Clusters of 6 atoms on monolayer h-BN", "what_changes": "the metal", "about": "These values are gathered from the members' own records, and the series may have further members that aren't given here. A pair of members is compared in the methods that have both. The methods disagree on it if two put it in opposite orders, each by more than any stated margin, and it's otherwise too close to tell if one is within that margin. Signs are counted likewise. A percentage is null where the mean size is within the margin. Agreement between methods doesn't show that they're right.", "quantities": [{"quantity": "heaped less flat, for the whole cluster (positive if flat is lower), in eV", "methods_and_checks": ["Slab DFT in our DFT code, on the lowest flat and heaped clusters that a search with learned potentials and DFT found. Each semilocal method relaxed those, and any hybrid's or VASP's values are single points. A positive binding is a gain. One that breaks or much stretches a bond of the slab counts as reacted, and is used only where no other was found, or where most clusters react. A cluster is heaped if an atom sits on top of others, or stands over 1.2 Å above one and clearly further from the slab, so an upright one counts. Any other is called flat, and can be tilted, puckered or even three-dimensional. Either may be a saddle. This method missed our own marks against measurements. In r²SCAN+rVV10, dimers' binding on metals had a median error of 47% (0.09 eV; always guessing the measured median gives 34%), too strong in 6 of 14, with the right sign in 10 of 11 changes over 0.1 eV. Lone atoms' binding, nearly all on metals, had a median error of 26% (0.53 eV; always guessing the measured median gives 15%), too strong in 21 of 26, with the right sign in 48 of 62 changes over 0.1 eV. Whether the flat cluster of six is the lower gave the observed wetting in 50 of 59 pairs, and wrongly said 'wets' in 9 and 'does not wet' in 0, while guessing that metals alone are wetted gets 50. No nitride, silica or passivated face was among these. The search can miss a form's lowest cluster, and the slab, its mesh or a sheet's cell can be too small. A search of twice the effort from another seed, on 25 random pairs whose surface mostly stays intact, ended over 0.1 eV lower for 8 of 129 structures and as much higher for 1 (by at most 1.2 eV, or 11% of that one's binding against free atoms). It found 6 forms that the first hadn't, and missed 3. With a denser mesh (and a metal one layer thicker) or a wider sheet, the binding per atom of 12 clusters of four against free atoms moved by at most 0.09 eV (2%). Heaped less flat moved by at most 0.11 eV (10% of its mean size), but for one case whose new search missed the lowest heap, by 2.0 eV."], "members": [{"member": "Ag", "note": "Its own record lists doubts.", "r²SCAN+rVV10": 0.11, "PBEsol": 0.11, "rev-vdW-DF2": 0.19, "HSE06+D3(BJ)": 0.18}, {"member": "Al", "r²SCAN+rVV10": -0.77, "PBEsol": -0.92, "rev-vdW-DF2": -0.57, "HSE06+D3(BJ)": -0.55}, {"member": "Au", "r²SCAN+rVV10": 0.12, "PBEsol": -0.29, "rev-vdW-DF2": 0.12, "HSE06+D3(BJ)": 0.32}, {"member": "Bi", "note": "Its own record lists doubts.", "r²SCAN+rVV10": -2.06, "PBEsol": -2.48, "rev-vdW-DF2": -2.1, "HSE06+D3(BJ)": -2.14}, {"member": "Cu", "note": "Its flat form's atoms differ in height by 1.1 Å, so that form isn't a level layer.", "r²SCAN+rVV10": -0.27, "PBEsol": -0.39, "rev-vdW-DF2": -0.12, "HSE06+D3(BJ)": -0.09}, {"member": "Fe", "note": "In PBEsol its lone adatom is another, from a wider search. Its own record lists doubts.", "r²SCAN+rVV10": -2.21, "PBEsol": -1.82, "rev-vdW-DF2": -1.87, "HSE06+D3(BJ)": -1.66}, {"member": "In", "r²SCAN+rVV10": -0.29, "PBEsol": -0.37, "rev-vdW-DF2": -0.14, "HSE06+D3(BJ)": -0.09}, {"member": "Ir", "note": "Its flat form's atoms differ in height by 1.0 Å, so that form isn't a level layer. In rev-vdW-DF2 its lone adatom is another, from a wider search.", "r²SCAN+rVV10": -2.05, "PBEsol": -2.28, "rev-vdW-DF2": -1.91, "HSE06+D3(BJ)": -2.31}, {"member": "Mg", "note": "Its own record lists doubts.", "r²SCAN+rVV10": -0.44, "PBEsol": -0.55, "rev-vdW-DF2": -0.24, "HSE06+D3(BJ)": -0.26}, {"member": "Mn", "note": "Its own record lists doubts.", "r²SCAN+rVV10": -2.02, "HSE06+D3(BJ)": -0.98}, {"member": "Mo", "note": "Its own record lists doubts.", "r²SCAN+rVV10": -2.6, "PBEsol": -2.92, "rev-vdW-DF2": -2.89, "HSE06+D3(BJ)": -2.13}, {"member": "Nb", "note": "Its own record lists doubts.", "r²SCAN+rVV10": -1.32, "PBEsol": -1.21, "rev-vdW-DF2": -1.3, "HSE06+D3(BJ)": -1.22}, {"member": "Ni", "note": "Its flat form's atoms differ in height by 1.1 Å, so that form isn't a level layer. Its own record lists doubts.", "r²SCAN+rVV10": -1.01, "HSE06+D3(BJ)": -0.35}, {"member": "Pd", "note": "Its own record lists doubts.", "r²SCAN+rVV10": -1.92, "PBEsol": -1.94, "rev-vdW-DF2": -1.87, "HSE06+D3(BJ)": -1.87}, {"member": "Pt", "note": "Its flat form's atoms differ in height by 1.2 Å, so that form isn't a level layer. Its own record lists doubts.", "r²SCAN+rVV10": -1.6, "HSE06+D3(BJ)": -1.78}, {"member": "Re", "note": "Its flat form's atoms differ in height by 1.2 Å, so that form isn't a level layer. Its own record lists doubts.", "r²SCAN+rVV10": -4.13, "PBEsol": -4.21, "HSE06+D3(BJ)": -3.62}, {"member": "Rh", "note": "Its own record lists doubts.", "r²SCAN+rVV10": -2.59, "PBEsol": -2.47, "rev-vdW-DF2": -2.37, "HSE06+D3(BJ)": -2.34}, {"member": "Ru", "note": "Its own record lists doubts.", "r²SCAN+rVV10": -3.46, "PBEsol": -3.22, "rev-vdW-DF2": -3.24, "HSE06+D3(BJ)": -3.28}, {"member": "Sb", "r²SCAN+rVV10": -1.91, "PBEsol": -2.32, "rev-vdW-DF2": -1.94, "HSE06+D3(BJ)": -2.02}, {"member": "Sn", "note": "Its own record lists doubts.", "r²SCAN+rVV10": -1.4, "PBEsol": -1.61, "rev-vdW-DF2": -1.28, "HSE06+D3(BJ)": -1.23}, {"member": "Ta", "note": "In PBEsol its lone adatom is another, from a wider search. Its own record lists doubts.", "r²SCAN+rVV10": -2.05, "PBEsol": -1.93, "rev-vdW-DF2": -2.11, "HSE06+D3(BJ)": -1.86}, {"member": "Ti", "note": "Its own record lists doubts.", "r²SCAN+rVV10": -0.64, "PBEsol": -0.78, "rev-vdW-DF2": -0.75, "HSE06+D3(BJ)": -0.6}, {"member": "W", "note": "In rev-vdW-DF2 a structure is from another search. Its own record lists doubts.", "r²SCAN+rVV10": -3.41, "PBEsol": -3.35, "rev-vdW-DF2": -3.43, "HSE06+D3(BJ)": -3.09}, {"member": "Zn", "note": "Its own record lists doubts.", "r²SCAN+rVV10": -0.19, "PBEsol": -0.3, "rev-vdW-DF2": -0.16, "HSE06+D3(BJ)": -0.16}], "agreement": {"margin": 0.05, "all methods": {"on_each_member's_sign": {"agree": 23, "disagree": 1}, "on_each_pair's_order": {"agree": 239, "disagree": 23, "too_close_to_tell": 14}}, "HSE06+D3(BJ) against r²SCAN+rVV10": {"on_each_member's_sign": {"agree": 24, "disagree": 0}, "on_each_pair's_order": {"agree": 243, "disagree": 17, "too_close_to_tell": 16}, "mean_difference": 0.207, "mean_absolute_difference_as_percent_of_the_mean_size": 16.2, "mean_absolute_difference_in_changes_between_members_as_percent_of_their_mean_size": 22.9}, "PBEsol against r²SCAN+rVV10": {"on_each_member's_sign": {"agree": 20, "disagree": 1}, "on_each_pair's_order": {"agree": 192, "disagree": 6, "too_close_to_tell": 12}, "mean_difference": -0.0843, "mean_absolute_difference_as_percent_of_the_mean_size": 11.3, "mean_absolute_difference_in_changes_between_members_as_percent_of_their_mean_size": 17.1}, "rev-vdW-DF2 against r²SCAN+rVV10": {"on_each_member's_sign": {"agree": 20, "disagree": 0}, "on_each_pair's_order": {"agree": 171, "disagree": 4, "too_close_to_tell": 15}, "mean_difference": 0.0685, "mean_absolute_difference_as_percent_of_the_mean_size": 8.3, "mean_absolute_difference_in_changes_between_members_as_percent_of_their_mean_size": 12.4}}}, {"quantity": "binding per atom, against lone adatoms, in eV", "methods_and_checks": ["Slab DFT in our DFT code, on the lowest flat and heaped clusters that a search with learned potentials and DFT found. Each semilocal method relaxed those, and any hybrid's or VASP's values are single points. A positive binding is a gain. One that breaks or much stretches a bond of the slab counts as reacted, and is used only where no other was found, or where most clusters react. A cluster is heaped if an atom sits on top of others, or stands over 1.2 Å above one and clearly further from the slab, so an upright one counts. Any other is called flat, and can be tilted, puckered or even three-dimensional. Either may be a saddle. This method missed our own marks against measurements. In r²SCAN+rVV10, dimers' binding on metals had a median error of 47% (0.09 eV; always guessing the measured median gives 34%), too strong in 6 of 14, with the right sign in 10 of 11 changes over 0.1 eV. Lone atoms' binding, nearly all on metals, had a median error of 26% (0.53 eV; always guessing the measured median gives 15%), too strong in 21 of 26, with the right sign in 48 of 62 changes over 0.1 eV. Whether the flat cluster of six is the lower gave the observed wetting in 50 of 59 pairs, and wrongly said 'wets' in 9 and 'does not wet' in 0, while guessing that metals alone are wetted gets 50. No nitride, silica or passivated face was among these. The search can miss a form's lowest cluster, and the slab, its mesh or a sheet's cell can be too small. A search of twice the effort from another seed, on 25 random pairs whose surface mostly stays intact, ended over 0.1 eV lower for 8 of 129 structures and as much higher for 1 (by at most 1.2 eV, or 11% of that one's binding against free atoms). It found 6 forms that the first hadn't, and missed 3. With a denser mesh (and a metal one layer thicker) or a wider sheet, the binding per atom of 12 clusters of four against free atoms moved by at most 0.09 eV (2%). Heaped less flat moved by at most 0.11 eV (10% of its mean size), but for one case whose new search missed the lowest heap, by 2.0 eV."], "members": [{"member": "Ag", "note": "Its own record lists doubts.", "r²SCAN+rVV10": 1.47, "PBEsol": 1.57, "rev-vdW-DF2": 1.4, "HSE06+D3(BJ)": 1.35}, {"member": "Al", "r²SCAN+rVV10": 1.87, "PBEsol": 1.89, "rev-vdW-DF2": 1.68, "HSE06+D3(BJ)": 1.66}, {"member": "Au", "r²SCAN+rVV10": 1.82, "PBEsol": 1.92, "rev-vdW-DF2": 1.74, "HSE06+D3(BJ)": 1.77}, {"member": "Bi", "note": "Its own record lists doubts.", "r²SCAN+rVV10": 1.87, "PBEsol": 2.35, "rev-vdW-DF2": 2.14, "HSE06+D3(BJ)": 1.96}, {"member": "Co", "note": "Its own record lists doubts.", "r²SCAN+rVV10": 1.85, "HSE06+D3(BJ)": 1.49}, {"member": "Cu", "note": "Its flat form's atoms differ in height by 1.1 Å, so that form isn't a level layer.", "r²SCAN+rVV10": 1.72, "PBEsol": 1.82, "rev-vdW-DF2": 1.67, "HSE06+D3(BJ)": 1.63}, {"member": "Fe", "note": "In PBEsol its lone adatom is another, from a wider search. Its own record lists doubts.", "r²SCAN+rVV10": 2.18, "PBEsol": 2.7, "HSE06+D3(BJ)": 1.54}, {"member": "In", "r²SCAN+rVV10": 1.4, "PBEsol": 1.54, "rev-vdW-DF2": 1.32, "HSE06+D3(BJ)": 1.26}, {"member": "Ir", "note": "Its flat form's atoms differ in height by 1.0 Å, so that form isn't a level layer. In rev-vdW-DF2 its lone adatom is another, from a wider search.", "r²SCAN+rVV10": 3.28, "PBEsol": 3.47, "rev-vdW-DF2": 3.29, "HSE06+D3(BJ)": 3.06}, {"member": "Mg", "note": "Its own record lists doubts.", "r²SCAN+rVV10": 0.43, "PBEsol": 0.47, "rev-vdW-DF2": 0.24, "HSE06+D3(BJ)": 0.28}, {"member": "Mn", "note": "Its own record lists doubts.", "r²SCAN+rVV10": 1.37, "PBEsol": 2.02, "rev-vdW-DF2": 1.54, "HSE06+D3(BJ)": 0.69}, {"member": "Mo", "note": "Its own record lists doubts.", "r²SCAN+rVV10": 2.65, "PBEsol": 3.99, "rev-vdW-DF2": 3.62, "HSE06+D3(BJ)": 2.31}, {"member": "Nb", "note": "Its own record lists doubts.", "r²SCAN+rVV10": 3.07, "PBEsol": 3.89, "rev-vdW-DF2": 3.66, "HSE06+D3(BJ)": 3.01}, {"member": "Ni", "note": "Its flat form's atoms differ in height by 1.1 Å, so that form isn't a level layer. Its own record lists doubts.", "r²SCAN+rVV10": 2.03, "PBEsol": 1.73, "rev-vdW-DF2": 1.68, "HSE06+D3(BJ)": 1.72}, {"member": "Pd", "note": "Its own record lists doubts.", "r²SCAN+rVV10": 1.21, "PBEsol": 1.18, "rev-vdW-DF2": 1.11, "HSE06+D3(BJ)": 0.89}, {"member": "Pt", "note": "Its flat form's atoms differ in height by 1.2 Å, so that form isn't a level layer. Its own record lists doubts.", "r²SCAN+rVV10": 2.08, "PBEsol": 2.03, "rev-vdW-DF2": 1.95, "HSE06+D3(BJ)": 1.78}, {"member": "Re", "note": "Its flat form's atoms differ in height by 1.2 Å, so that form isn't a level layer. Its own record lists doubts.", "r²SCAN+rVV10": 4.1, "PBEsol": 5.13, "rev-vdW-DF2": 4.48, "HSE06+D3(BJ)": 3.35}, {"member": "Rh", "note": "Its own record lists doubts.", "r²SCAN+rVV10": 2.22, "PBEsol": 2.35, "rev-vdW-DF2": 2.27, "HSE06+D3(BJ)": 1.67}, {"member": "Ru", "note": "Its own record lists doubts.", "r²SCAN+rVV10": 2.68, "PBEsol": 3.04, "rev-vdW-DF2": 3.0, "HSE06+D3(BJ)": 2.15}, {"member": "Sb", "r²SCAN+rVV10": 2.16, "rev-vdW-DF2": 2.31, "HSE06+D3(BJ)": 2.19}, {"member": "Sn", "note": "Its own record lists doubts.", "r²SCAN+rVV10": 2.22, "PBEsol": 2.44, "rev-vdW-DF2": 2.23, "HSE06+D3(BJ)": 2.19}, {"member": "Ta", "note": "In PBEsol its lone adatom is another, from a wider search. Its own record lists doubts.", "r²SCAN+rVV10": 4.28, "PBEsol": 4.75, "rev-vdW-DF2": 4.61, "HSE06+D3(BJ)": 4.22}, {"member": "Ti", "note": "Its own record lists doubts.", "r²SCAN+rVV10": 1.85, "PBEsol": 2.62, "rev-vdW-DF2": 2.42, "HSE06+D3(BJ)": 1.7}, {"member": "W", "note": "In rev-vdW-DF2 a structure is from another search. Its own record lists doubts.", "r²SCAN+rVV10": 4.22, "PBEsol": 5.19, "rev-vdW-DF2": 4.88, "HSE06+D3(BJ)": 3.9}, {"member": "Zn", "note": "Its own record lists doubts.", "r²SCAN+rVV10": 0.34, "PBEsol": 0.37, "rev-vdW-DF2": 0.14, "HSE06+D3(BJ)": 0.14}]}, {"quantity": "energy per atom over the bulk metal, in eV", "methods_and_checks": ["Slab DFT in our DFT code, on the lowest flat and heaped clusters that a search with learned potentials and DFT found. Each semilocal method relaxed those, and any hybrid's or VASP's values are single points. A positive binding is a gain. One that breaks or much stretches a bond of the slab counts as reacted, and is used only where no other was found, or where most clusters react. A cluster is heaped if an atom sits on top of others, or stands over 1.2 Å above one and clearly further from the slab, so an upright one counts. Any other is called flat, and can be tilted, puckered or even three-dimensional. Either may be a saddle. This method missed our own marks against measurements. In r²SCAN+rVV10, dimers' binding on metals had a median error of 47% (0.09 eV; always guessing the measured median gives 34%), too strong in 6 of 14, with the right sign in 10 of 11 changes over 0.1 eV. Lone atoms' binding, nearly all on metals, had a median error of 26% (0.53 eV; always guessing the measured median gives 15%), too strong in 21 of 26, with the right sign in 48 of 62 changes over 0.1 eV. Whether the flat cluster of six is the lower gave the observed wetting in 50 of 59 pairs, and wrongly said 'wets' in 9 and 'does not wet' in 0, while guessing that metals alone are wetted gets 50. No nitride, silica or passivated face was among these. The search can miss a form's lowest cluster, and the slab, its mesh or a sheet's cell can be too small. A search of twice the effort from another seed, on 25 random pairs whose surface mostly stays intact, ended over 0.1 eV lower for 8 of 129 structures and as much higher for 1 (by at most 1.2 eV, or 11% of that one's binding against free atoms). It found 6 forms that the first hadn't, and missed 3. With a denser mesh (and a metal one layer thicker) or a wider sheet, the binding per atom of 12 clusters of four against free atoms moved by at most 0.09 eV (2%). Heaped less flat moved by at most 0.11 eV (10% of its mean size), but for one case whose new search missed the lowest heap, by 2.0 eV."], "members": [{"member": "Ag", "note": "Its own record lists doubts.", "r²SCAN+rVV10": 1.41, "PBEsol": 1.39, "rev-vdW-DF2": 1.18}, {"member": "Al", "r²SCAN+rVV10": 1.57, "PBEsol": 1.56, "rev-vdW-DF2": 1.35}, {"member": "Au", "r²SCAN+rVV10": 1.46, "PBEsol": 1.41, "rev-vdW-DF2": 1.25}, {"member": "Co", "note": "Its own record lists doubts.", "r²SCAN+rVV10": 2.29, "PBEsol": 2.37, "rev-vdW-DF2": 2.23}, {"member": "Cu", "note": "Its flat form's atoms differ in height by 1.1 Å, so that form isn't a level layer.", "r²SCAN+rVV10": 1.84, "PBEsol": 1.78, "rev-vdW-DF2": 1.57}, {"member": "Fe", "note": "In PBEsol its lone adatom is another, from a wider search. Its own record lists doubts.", "r²SCAN+rVV10": 2.32, "PBEsol": 2.39, "rev-vdW-DF2": 2.23}, {"member": "Ir", "note": "Its flat form's atoms differ in height by 1.0 Å, so that form isn't a level layer. In rev-vdW-DF2 its lone adatom is another, from a wider search.", "r²SCAN+rVV10": 3.24, "PBEsol": 3.28, "rev-vdW-DF2": 3.11}, {"member": "Mg", "note": "Its own record lists doubts.", "r²SCAN+rVV10": 1.25, "PBEsol": 1.18, "rev-vdW-DF2": 0.99}, {"member": "Mo", "note": "Its own record lists doubts.", "r²SCAN+rVV10": 3.09, "PBEsol": 2.97, "rev-vdW-DF2": 2.88}, {"member": "Nb", "note": "Its own record lists doubts.", "r²SCAN+rVV10": 2.77, "PBEsol": 2.69, "rev-vdW-DF2": 2.63}, {"member": "Ni", "note": "Its flat form's atoms differ in height by 1.1 Å, so that form isn't a level layer. Its own record lists doubts.", "r²SCAN+rVV10": 2.17, "PBEsol": 2.2, "rev-vdW-DF2": 2.06}, {"member": "Pd", "note": "Its own record lists doubts.", "r²SCAN+rVV10": 1.94, "PBEsol": 1.91, "rev-vdW-DF2": 1.78}, {"member": "Pt", "note": "Its flat form's atoms differ in height by 1.2 Å, so that form isn't a level layer. Its own record lists doubts.", "r²SCAN+rVV10": 2.33, "PBEsol": 2.28, "rev-vdW-DF2": 2.15}, {"member": "Re", "note": "Its flat form's atoms differ in height by 1.2 Å, so that form isn't a level layer. Its own record lists doubts.", "r²SCAN+rVV10": 3.64, "PBEsol": 3.55, "rev-vdW-DF2": 3.41}, {"member": "Rh", "note": "Its own record lists doubts.", "r²SCAN+rVV10": 2.57, "PBEsol": 2.63, "rev-vdW-DF2": 2.49}, {"member": "Ru", "note": "Its own record lists doubts.", "r²SCAN+rVV10": 3.1, "PBEsol": 3.11, "rev-vdW-DF2": 2.97}, {"member": "Ta", "note": "In PBEsol its lone adatom is another, from a wider search. Its own record lists doubts.", "r²SCAN+rVV10": 3.22, "PBEsol": 3.06, "rev-vdW-DF2": 2.96}, {"member": "Ti", "note": "Its own record lists doubts.", "r²SCAN+rVV10": 2.19, "PBEsol": 2.08, "rev-vdW-DF2": 2.03}, {"member": "W", "note": "In rev-vdW-DF2 a structure is from another search. Its own record lists doubts.", "r²SCAN+rVV10": 3.8, "PBEsol": 3.63, "rev-vdW-DF2": 3.5}, {"member": "Zn", "note": "Its own record lists doubts.", "r²SCAN+rVV10": 1.21, "PBEsol": 1.16, "rev-vdW-DF2": 0.84}], "agreement": {"margin": 0.04, "all methods": {"on_each_member's_sign": {"agree": 20, "disagree": 0}, "on_each_pair's_order": {"agree": 181, "disagree": 1, "too_close_to_tell": 8}}, "PBEsol against r²SCAN+rVV10": {"on_each_member's_sign": {"agree": 20, "disagree": 0}, "on_each_pair's_order": {"agree": 181, "disagree": 1, "too_close_to_tell": 8}, "mean_difference": -0.039, "mean_absolute_difference_as_percent_of_the_mean_size": 2.9, "mean_absolute_difference_in_changes_between_members_as_percent_of_their_mean_size": 9.1}, "rev-vdW-DF2 against r²SCAN+rVV10": {"on_each_member's_sign": {"agree": 20, "disagree": 0}, "on_each_pair's_order": {"agree": 182, "disagree": 0, "too_close_to_tell": 8}, "mean_difference": -0.19, "mean_absolute_difference_as_percent_of_the_mean_size": 8.0, "mean_absolute_difference_in_changes_between_members_as_percent_of_their_mean_size": 10.0}}}]}